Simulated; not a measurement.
{"material": "Cmc2₁ Rb₂S₃(100) on P2₁/c As₂Se₃(010)", "family": "junctions of semiconductors and insulators", "design": {"substrate": "As2Se3", "film": "Rb2S3", "fit": 1}, "method": "One abrupt interface between two stoichiometric slabs in vacuum, at 0 K, with the film strained to the substrate. Indices are on the axes of each space group's standard setting. Each crystal was relaxed beforehand in r²SCAN+rVV10 in VASP. The learned potential PET-MAD ranked its faces and endings, and with D3 chose the arrangement, and but for magnetic metals and some other magnets set the film's thinning and inner displacements and each slab's far face, which DFT holds as they are. r²SCAN+rVV10 in our DFT code (PAW, 480 eV, dipole correction) relaxed up to 6 Å on each side of the interface, and the same atoms of each slab alone, for up to three pairs of endings. The values are those of the pair with the highest work of separation less the cost of its two cuts, which is the potential's less what the bare slabs gain in DFT. Band edges are those of the unstrained bulk crystals in HSE06, plus any spin–orbit shift from r²SCAN in VASP, lined up by the atoms' potentials in each slab's middle, and followed to the interface along any field there.", "check_against_measurements": {"summary": "The valence offsets were compared with published measurements on 103 pairs, whatever face was measured, and the conduction offsets on 40, many of them derived from measured gaps. They were 0.91 and 0.93 eV off (root mean square). Half of the valence offsets were within 0.38 eV, but 19 missed by over 1 eV, and the worst by 3.9 eV. Sorted afterwards, those with a face that is said to be made neutral by a partly filled plane, or with a warning of a field, did no better than predicting no change, and those with a gap of over 6 eV were about 1.2 eV off. The work and the dipole are unchecked. About a fifth of the library was added after this comparison: most of its magnets, ordered alloys and semimetals, every crystal of over 24 atoms, and those with Pr, Nd or a noble gas.", "properties": {"valence offset": {"bar": "missed, with a mean error in a change of 0.92 eV, against a bar of 0.35 and 1.76 for predicting no change", "least_change_taken_as_resolved": "0.95 eV"}, "conduction offset": {"bar": "missed, with a mean error in a change of 0.70 eV, against a bar of 0.35 and 1.42 for predicting no change", "least_change_taken_as_resolved": "0.95 eV"}}}, "warnings": ["Nothing tests how far the two crystals would react in time, or whether this interface could be grown. Other faces, endings or oxygen contents can give very different values."], "caution": "Some of these results are doubtful; see the notes after them.", "substrate": {"formula": "As2Se3", "space_group": "P2_1/c", "lattice_lengths_A": [4.306, 9.982, 12.828], "face": "(010)", "cells_in_the_ending": 1, "outer_planes_before_relaxing": "Se₂, As₂Se at 1.0 Å, As₂Se at 2.2 Å, Se₂ at 3.0 Å", "on_the_relaxed_bare_face": "each element's outermost atom lies at a depth of 0.0 Å for Se and 0.8 Å for As", "hse06_gap_eV": 1.96, "r2scan_rvv10_gap_without_spin_orbit_coupling_eV": 1.47, "spin_orbit_coupling_included": true, "bare_ionisation_energy_eV": 5.66, "bare_electron_affinity_eV": 3.69}, "film": {"formula": "Rb2S3", "space_group": "Cmc2_1", "lattice_lengths_A": [7.463, 10.368, 7.638], "face": "(100)", "cells_in_the_ending": 1, "outer_planes_before_relaxing": "S₂, Rb₄S₂ at 1.7 Å", "on_the_relaxed_bare_face": "each element's outermost atom lies at a depth of 0.0 Å for S and 1.3 Å for Rb", "note": "The lattice lengths are the unstrained crystal's, and the bare levels the strained film's.", "hse06_gap_eV": 2.4, "r2scan_rvv10_gap_without_spin_orbit_coupling_eV": 1.59, "spin_orbit_coupling_included": true, "bare_ionisation_energy_eV": 5.28, "bare_electron_affinity_eV": 2.88}, "fit": "2 cells of Rb₂S₃(100) on 3 of As₂Se₃(010), with [011] along [001], in 156.6 Å² and 250 atoms; the film is strained by +1.2% and −2.3% in the plane and +0.2% along its normal", "values": {"valence_offset_eV": 0.58, "conduction_offset_eV": 1.01, "work_of_separation_J_per_m2": 0.29, "shortest_distance_across_A": 2.98, "interface_dipole_eV": 0.2, "alignment": "staggered (type II), with the lower conduction edge in As₂Se₃ and the higher valence edge in Rb₂S₃"}, "standard_errors": {}, "definitions": {"valence_offset_eV": "The film's valence edge less the substrate's.", "conduction_offset_eV": "The film's conduction edge less the substrate's.", "work_of_separation_J_per_m2": "The energy to part the interface into two relaxed slabs, with the film still strained.", "shortest_distance_across_A": "The shortest distance between an atom of the substrate and one of the film.", "interface_dipole_eV": "How far joining raises the film's levels against the substrate's, from where a common vacuum level puts them."}, "search": ["the learned potential PET-MAD, with D3's dispersion, relaxed 32 placings, and has a work of separation of 0.33 J/m² for this one", "As₂Se₃ ends, before relaxing and in one cell of its face, in Se₂, As₂Se at 1.0 Å, As₂Se at 2.2 Å, Se₂ at 3.0 Å", "Rb₂S₃ ends, before relaxing and in one cell of its face, in S₂, Rb₄S₂ at 1.7 Å"], "other_endings": [], "bonding": "shortest distance across 2.98 Å (S–As, the film's atom first); contacts within 1.17 times their covalent radii and 0.7 Å of both atoms' shortest: Rb–Se 5.7 per nm² at 3.45–3.97 Å", "structure": {"cell_A": [[4.197, 12.122, 0.0], [-12.919, 0.0, 0.0], [0.0, 0.0, 56.0]], "symbols": "Se Se As As Se Se As As Se Se Se Se As As Se Se As As Se Se Se Se As As Se Se As As Se Se Se Se As As Se Se As As Se Se Se Se As As Se Se As As Se Se Se Se As As Se Se As As Se Se Se Se As As Se Se As As Se Se Se Se As As Se Se As As Se Se Se Se As As Se Se As As Se Se Se Se As As Se Se As As Se Se Se Se As As Se Se As As Se Se Se Se As As Se Se As As Se Se Se Se As As Se Se As As Se Se Se Se As As Se Se As As Se Se Se Se As As Se Se As As Se Se S S Rb Rb Rb Rb S S S S S S Rb Rb Rb Rb S S S S S S Rb Rb Rb Rb S S S S S S Rb Rb Rb Rb S S S S S S Rb Rb Rb Rb S S S S S S Rb Rb Rb Rb S S S S S S Rb Rb Rb Rb S S S S S S Rb Rb Rb Rb S S S S S S Rb Rb Rb Rb S S S S S S Rb Rb Rb Rb S S S S", "substrate_atoms": 150, "positions_from_the_learned_potential_A": [[-6.3, 10.37, 6.55], [-6.23, 4.96, 6.71], [-4.76, 12.05, 7.4], [-4.67, 3.3, 7.54], [-8.28, 7.64, 7.6], [-6.08, 1.57, 8.54], [-6.87, 9.35, 8.63], [-6.87, 6.02, 8.75], [-8.44, 11.0, 9.46], [-8.4, 4.33, 9.63], [-4.49, 7.92, 11.53], [-4.44, 1.18, 11.82], [-6.0, 6.2, 12.38], [-6.0, 2.86, 12.6], [-6.81, 10.65, 12.65], [-4.6, 4.59, 13.61], [-8.21, 8.92, 13.65], [-8.1, 0.13, 13.87], [-6.64, 7.25, 14.43], [-6.59, 1.86, 14.72], [-6.44, 10.26, 16.53], [-6.39, 4.88, 16.81], [-4.93, 11.99, 17.37], [-4.82, 3.2, 17.59], [-8.43, 7.53, 17.64], [-6.22, 1.47, 18.6], [-7.02, 9.26, 18.64], [-7.03, 5.93, 18.86], [-8.59, 10.94, 19.43], [-8.54, 4.2, 19.71], [-4.49, 7.92, 21.52], [-4.44, 1.18, 21.8], [-6.0, 6.2, 22.36], [-6.0, 2.86, 22.58], [-6.81, 10.65, 22.63], [-4.6, 4.59, 23.59], [-8.21, 8.92, 23.64], [-8.1, 0.13, 23.85], [-6.64, 7.25, 24.42], [-6.59, 1.86, 24.7], [-6.4, 10.44, 26.56], [-6.32, 4.92, 26.74], [-9.06, 0.0, 27.42], [-4.74, 3.29, 27.57], [-8.38, 7.66, 27.63], [-6.12, 1.55, 28.58], [-6.91, 9.33, 28.63], [-6.91, 6.06, 28.77], [-8.43, 10.96, 29.64], [-8.44, 4.41, 29.7], [-1.99, 10.37, 6.55], [-1.93, 4.96, 6.71], [-0.45, 12.05, 7.4], [-0.37, 3.3, 7.54], [-3.98, 7.64, 7.6], [-1.77, 1.57, 8.54], [-2.56, 9.35, 8.63], [-2.56, 6.02, 8.75], [-4.14, 11.0, 9.46], [-4.09, 4.33, 9.63], [-0.18, 7.92, 11.53], [-0.13, 1.18, 11.82], [-1.69, 6.2, 12.38], [-1.7, 2.86, 12.6], [-2.5, 10.65, 12.65], [-0.29, 4.59, 13.61], [-3.91, 8.92, 13.65], [-3.79, 0.13, 13.87], [-2.34, 7.25, 14.43], [-2.28, 1.86, 14.72], [-2.13, 10.26, 16.53], [-2.08, 4.88, 16.81], [-0.63, 11.99, 17.37], [-0.51, 3.2, 17.59], [-4.12, 7.53, 17.64], [-1.91, 1.47, 18.6], [-2.72, 9.26, 18.64], [-2.72, 5.93, 18.86], [-4.29, 10.94, 19.43], [-4.23, 4.2, 19.71], [-0.18, 7.92, 21.52], [-0.13, 1.18, 21.8], [-1.69, 6.2, 22.36], [-1.7, 2.86, 22.58], [-2.5, 10.65, 22.63], [-0.29, 4.59, 23.59], [-3.91, 8.92, 23.64], [-3.79, 0.13, 23.85], [-2.34, 7.25, 24.42], [-2.28, 1.86, 24.7], [-2.05, 10.36, 26.59], [-1.97, 4.96, 26.82], [-0.51, 12.02, 27.46], [-0.42, 3.28, 27.6], [-4.08, 7.59, 27.54], [-1.93, 1.58, 28.54], [-2.73, 9.28, 28.65], [-2.68, 6.06, 28.83], [-4.23, 10.99, 29.44], [-4.24, 4.37, 29.68], [2.31, 10.37, 6.55], [-10.54, 4.96, 6.71], [3.85, 12.05, 7.4], [-8.98, 3.3, 7.54], [0.33, 7.64, 7.6], [-10.39, 1.57, 8.54], [1.75, 9.35, 8.63], [1.75, 6.02, 8.75], [0.17, 11.0, 9.46], [0.22, 4.33, 9.63], [-8.8, 7.92, 11.53], [-8.74, 1.18, 11.82], [-10.3, 6.2, 12.38], [-10.31, 2.86, 12.6], [1.81, 10.65, 12.65], [-8.91, 4.59, 13.61], [0.4, 8.92, 13.65], [-12.4, 0.13, 13.87], [1.97, 7.25, 14.43], [-10.89, 1.86, 14.72], [2.17, 10.26, 16.53], [-10.69, 4.88, 16.81], [3.68, 11.99, 17.37], [-9.12, 3.2, 17.59], [0.18, 7.53, 17.64], [-10.53, 1.47, 18.6], [1.59, 9.26, 18.64], [1.58, 5.93, 18.86], [0.02, 10.94, 19.43], [0.07, 4.2, 19.71], [-8.8, 7.92, 21.52], [-8.74, 1.18, 21.8], [-10.3, 6.2, 22.36], [-10.31, 2.86, 22.58], [1.81, 10.65, 22.63], [-8.91, 4.59, 23.59], [0.4, 8.92, 23.64], [-12.4, 0.13, 23.85], [1.97, 7.25, 24.42], [-10.89, 1.86, 24.7], [2.29, 10.38, 26.66], [-10.65, 4.92, 26.78], [3.78, 12.06, 27.56], [-9.09, 3.32, 27.63], [0.26, 7.65, 27.64], [-10.47, 1.58, 28.66], [1.68, 9.27, 28.74], [1.66, 6.06, 28.85], [0.05, 10.91, 29.56], [0.16, 4.33, 29.7], [-7.86, 1.56, 49.44], [-4.97, 8.15, 49.45], [-7.61, 7.72, 47.62], [-6.56, 3.89, 47.62], [-5.69, 11.25, 48.12], [-2.0, 9.29, 48.12], [-4.44, 7.1, 47.75], [-7.03, 0.71, 47.75], [-4.59, 8.4, 46.12], [-8.21, 1.27, 46.11], [-8.18, 10.39, 45.78], [-0.37, 11.36, 45.78], [-3.25, 10.74, 44.08], [-10.87, 0.77, 44.08], [-5.67, 1.97, 44.08], [-6.08, 6.26, 44.08], [0.01, 10.19, 44.08], [-7.2, 9.63, 44.08], [-0.29, 11.4, 42.41], [-8.24, 10.32, 42.41], [-8.16, 1.24, 42.01], [-4.56, 8.37, 42.02], [-7.53, 7.71, 40.34], [-6.59, 3.8, 40.34], [-5.75, 11.06, 40.34], [-1.8, 9.3, 40.34], [-4.27, 7.16, 40.34], [-7.12, 0.54, 40.34], [-4.57, 8.37, 38.67], [-8.16, 1.23, 38.67], [-8.24, 10.33, 38.27], [-0.28, 11.4, 38.28], [-3.25, 10.72, 36.59], [-10.91, 0.73, 36.68], [-5.65, 1.96, 36.56], [-6.08, 6.26, 36.62], [0.03, 10.18, 36.6], [-7.18, 9.58, 36.64], [-0.37, 11.33, 34.91], [-8.14, 10.33, 34.95], [-8.34, 1.28, 34.78], [-4.61, 8.36, 34.55], [-7.62, 7.72, 32.94], [-6.55, 3.99, 33.15], [-5.8, 11.28, 32.59], [-2.01, 9.32, 32.58], [-4.4, 7.07, 32.92], [-7.14, 0.61, 33.23], [-4.86, 8.16, 31.22], [-7.78, 1.57, 31.53], [0.7, 7.62, 49.44], [-0.61, 2.09, 49.45], [-3.25, 1.66, 47.62], [2.0, 9.96, 47.62], [-1.33, 5.19, 48.12], [-10.56, 3.23, 48.12], [-0.08, 1.04, 47.75], [1.53, 6.77, 47.75], [-0.23, 2.34, 46.12], [0.35, 7.34, 46.11], [-3.82, 4.33, 45.78], [-8.93, 5.3, 45.78], [1.11, 4.68, 44.08], [-2.31, 6.83, 44.08], [-10.03, 8.03, 44.08], [-1.72, 0.2, 44.08], [-8.55, 4.13, 44.08], [-2.84, 3.57, 44.08], [-8.85, 5.34, 42.41], [-3.88, 4.26, 42.41], [0.4, 7.3, 42.01], [-0.19, 2.31, 42.02], [-3.17, 1.65, 40.34], [1.97, 9.86, 40.34], [-1.39, 5.0, 40.34], [-10.36, 3.23, 40.34], [0.09, 1.1, 40.34], [1.44, 6.6, 40.34], [-0.21, 2.3, 38.67], [0.4, 7.29, 38.67], [-3.88, 4.27, 38.27], [-8.83, 5.34, 38.28], [1.16, 4.74, 36.63], [-2.29, 6.83, 36.55], [-10.07, 8.1, 36.57], [-1.76, 0.3, 36.41], [-8.54, 4.14, 36.59], [-2.81, 3.59, 36.61], [-8.94, 5.34, 34.91], [-3.82, 4.26, 34.91], [0.37, 7.34, 34.49], [-0.01, 2.53, 34.7], [-4.26, 1.49, 31.71], [2.08, 10.27, 32.75], [-1.42, 4.98, 32.7], [-10.62, 3.17, 32.42], [-0.03, 0.97, 33.34], [1.5, 6.85, 32.82], [-1.04, 1.51, 31.65], [0.52, 7.67, 31.18]], "relaxed_positions_A": [[-6.3, 10.37, 6.55], [-6.23, 4.96, 6.71], [-4.76, 12.05, 7.4], [-4.67, 3.3, 7.54], [-8.28, 7.64, 7.6], [-6.08, 1.57, 8.54], [-6.87, 9.35, 8.63], [-6.87, 6.02, 8.75], [-8.44, 11.0, 9.46], [-8.4, 4.33, 9.63], [-4.49, 7.92, 11.53], [-4.44, 1.18, 11.82], [-6.0, 6.2, 12.38], [-6.0, 2.86, 12.6], [-6.81, 10.65, 12.65], [-4.6, 4.59, 13.61], [-8.21, 8.92, 13.65], [-8.1, 0.13, 13.87], [-6.64, 7.25, 14.43], [-6.59, 1.86, 14.72], [-6.44, 10.26, 16.53], [-6.39, 4.88, 16.81], [-4.93, 11.99, 17.37], [-4.82, 3.2, 17.59], [-8.43, 7.53, 17.64], [-6.22, 1.47, 18.6], [-7.02, 9.26, 18.64], [-7.03, 5.93, 18.86], [-8.59, 10.94, 19.43], [-8.54, 4.2, 19.71], [-4.49, 7.92, 21.52], [-4.44, 1.18, 21.8], [-6.0, 6.2, 22.36], [-6.0, 2.86, 22.58], [-6.81, 10.65, 22.63], [-4.6, 4.59, 23.59], [-8.21, 8.92, 23.64], [-8.1, 0.13, 23.85], [-6.64, 7.25, 24.42], [-6.59, 1.86, 24.7], [-6.39, 10.42, 26.52], [-6.34, 4.89, 26.73], [-9.07, -0.0, 27.42], [-4.75, 3.27, 27.55], [-8.38, 7.65, 27.6], [-6.1, 1.53, 28.61], [-6.94, 9.34, 28.6], [-6.94, 6.03, 28.75], [-8.44, 10.99, 29.61], [-8.45, 4.36, 29.67], [-1.99, 10.37, 6.55], [-1.93, 4.96, 6.71], [-0.45, 12.05, 7.4], [-0.37, 3.3, 7.54], [-3.98, 7.64, 7.6], [-1.77, 1.57, 8.54], [-2.56, 9.35, 8.63], [-2.56, 6.02, 8.75], [-4.14, 11.0, 9.46], [-4.09, 4.33, 9.63], [-0.18, 7.92, 11.53], [-0.13, 1.18, 11.82], [-1.69, 6.2, 12.38], [-1.7, 2.86, 12.6], [-2.5, 10.65, 12.65], [-0.29, 4.59, 13.61], [-3.91, 8.92, 13.65], [-3.79, 0.13, 13.87], [-2.34, 7.25, 14.43], [-2.28, 1.86, 14.72], [-2.13, 10.26, 16.53], [-2.08, 4.88, 16.81], [-0.63, 11.99, 17.37], [-0.51, 3.2, 17.59], [-4.12, 7.53, 17.64], [-1.91, 1.47, 18.6], [-2.72, 9.26, 18.64], [-2.72, 5.93, 18.86], [-4.29, 10.94, 19.43], [-4.23, 4.2, 19.71], [-0.18, 7.92, 21.52], [-0.13, 1.18, 21.8], [-1.69, 6.2, 22.36], [-1.7, 2.86, 22.58], [-2.5, 10.65, 22.63], [-0.29, 4.59, 23.59], [-3.91, 8.92, 23.64], [-3.79, 0.13, 23.85], [-2.34, 7.25, 24.42], [-2.28, 1.86, 24.7], [-2.06, 10.32, 26.59], [-1.99, 4.95, 26.84], [-0.53, 12.0, 27.45], [-0.44, 3.25, 27.59], [-4.08, 7.56, 27.52], [-1.94, 1.57, 28.53], [-2.77, 9.26, 28.67], [-2.71, 6.03, 28.85], [-4.25, 11.0, 29.44], [-4.28, 4.34, 29.67], [2.31, 10.37, 6.55], [-10.54, 4.96, 6.71], [3.85, 12.05, 7.4], [-8.98, 3.3, 7.54], [0.33, 7.64, 7.6], [-10.39, 1.57, 8.54], [1.75, 9.35, 8.63], [1.75, 6.02, 8.75], [0.17, 11.0, 9.46], [0.22, 4.33, 9.63], [-8.8, 7.92, 11.53], [-8.74, 1.18, 11.82], [-10.3, 6.2, 12.38], [-10.31, 2.86, 12.6], [1.81, 10.65, 12.65], [-8.91, 4.59, 13.61], [0.4, 8.92, 13.65], [-12.4, 0.13, 13.87], [1.97, 7.25, 14.43], [-10.89, 1.86, 14.72], [2.17, 10.26, 16.53], [-10.69, 4.88, 16.81], [3.68, 11.99, 17.37], [-9.12, 3.2, 17.59], [0.18, 7.53, 17.64], [-10.53, 1.47, 18.6], [1.59, 9.26, 18.64], [1.58, 5.93, 18.86], [0.02, 10.94, 19.43], [0.07, 4.2, 19.71], [-8.8, 7.92, 21.52], [-8.74, 1.18, 21.8], [-10.3, 6.2, 22.36], [-10.31, 2.86, 22.58], [1.81, 10.65, 22.63], [-8.91, 4.59, 23.59], [0.4, 8.92, 23.64], [-12.4, 0.13, 23.85], [1.97, 7.25, 24.42], [-10.89, 1.86, 24.7], [2.26, 10.34, 26.67], [-10.68, 4.92, 26.78], [3.74, 12.05, 27.54], [-9.11, 3.3, 27.59], [0.26, 7.62, 27.66], [-10.47, 1.57, 28.65], [1.65, 9.26, 28.78], [1.62, 6.01, 28.89], [0.02, 10.92, 29.55], [0.14, 4.26, 29.71], [-7.87, 1.57, 49.4], [-4.98, 8.16, 49.4], [-7.61, 7.73, 47.58], [-6.57, 3.9, 47.57], [-5.7, 11.26, 48.08], [-2.01, 9.3, 48.07], [-4.44, 7.11, 47.7], [-7.04, 0.72, 47.71], [-4.6, 8.41, 46.07], [-8.21, 1.28, 46.06], [-8.19, 10.4, 45.73], [-0.38, 11.37, 45.74], [-3.26, 10.75, 44.04], [-10.88, 0.78, 44.03], [-5.68, 1.98, 44.04], [-6.08, 6.27, 44.03], [0.0, 10.2, 44.04], [-7.21, 9.64, 44.04], [-0.3, 11.4, 42.36], [-8.25, 10.33, 42.36], [-8.17, 1.24, 41.97], [-4.56, 8.38, 41.97], [-7.53, 7.72, 40.3], [-6.6, 3.81, 40.29], [-5.76, 11.07, 40.3], [-1.81, 9.3, 40.29], [-4.28, 7.17, 40.3], [-7.13, 0.54, 40.3], [-4.58, 8.37, 38.62], [-8.16, 1.24, 38.62], [-8.25, 10.34, 38.23], [-0.28, 11.41, 38.23], [-3.25, 10.72, 36.6], [-10.9, 0.74, 36.69], [-5.66, 1.95, 36.55], [-6.08, 6.27, 36.59], [0.04, 10.19, 36.56], [-7.18, 9.56, 36.61], [-0.41, 11.36, 34.87], [-8.14, 10.35, 34.92], [-8.36, 1.26, 34.76], [-4.6, 8.38, 34.49], [-7.59, 7.73, 32.95], [-6.59, 3.96, 33.24], [-5.78, 11.27, 32.62], [-1.99, 9.32, 32.59], [-4.36, 7.03, 32.91], [-7.14, 0.6, 33.21], [-4.8, 8.05, 31.16], [-7.76, 1.59, 31.51], [0.69, 7.63, 49.4], [-0.62, 2.1, 49.4], [-3.25, 1.67, 47.58], [1.99, 9.96, 47.57], [-1.34, 5.2, 48.08], [-10.57, 3.23, 48.07], [-0.08, 1.05, 47.7], [1.52, 6.78, 47.71], [-0.24, 2.35, 46.07], [0.34, 7.34, 46.06], [-3.83, 4.34, 45.73], [-8.94, 5.31, 45.74], [1.1, 4.69, 44.04], [-2.32, 6.84, 44.03], [-10.04, 8.04, 44.04], [-1.72, 0.21, 44.03], [-8.55, 4.14, 44.04], [-2.85, 3.57, 44.04], [-8.85, 5.34, 42.36], [-3.89, 4.27, 42.36], [0.39, 7.3, 41.97], [-0.2, 2.32, 41.97], [-3.17, 1.66, 40.3], [1.96, 9.87, 40.29], [-1.4, 5.01, 40.3], [-10.36, 3.24, 40.29], [0.08, 1.11, 40.3], [1.43, 6.61, 40.3], [-0.21, 2.31, 38.62], [0.39, 7.3, 38.62], [-3.89, 4.27, 38.23], [-8.84, 5.35, 38.23], [1.14, 4.73, 36.62], [-2.31, 6.84, 36.54], [-10.09, 8.1, 36.55], [-1.75, 0.32, 36.38], [-8.56, 4.16, 36.53], [-2.81, 3.58, 36.57], [-8.99, 5.37, 34.87], [-3.84, 4.26, 34.88], [0.34, 7.37, 34.43], [-0.0, 2.52, 34.67], [-4.25, 1.51, 31.82], [2.08, 10.28, 32.8], [-1.41, 4.92, 32.72], [-10.58, 3.16, 32.48], [-0.01, 0.95, 33.31], [1.49, 6.84, 32.79], [-1.03, 1.5, 31.6], [0.5, 7.62, 31.13]], "largest_force_eV_per_A": 0.016}, "notes_on_the_results": {"warnings": ["The joined cell has rearranged, moving an atom of Rb in Rb₂S₃ by 1.5 Å, and another search could end elsewhere."]}, "run_times": ["structure search with the learned potential PET-MAD and D3 (250 atoms): 496 s on 16 vCPUs (AMD EPYC).", "r²SCAN+rVV10 potentials and edges of a bulk crystal in our DFT code, 2 runs (10 to 20 atoms): 7 to 9 s each on 16 vCPUs (AMD EPYC).", "HSE06 band edges of a bulk crystal in our DFT code, 2 runs (10 to 20 atoms): 13 to 35 s each on 16 vCPUs (AMD EPYC).", "r²SCAN+rVV10 relaxation of a slab in our DFT code, 3 runs (100 to 250 atoms): 171 to 1,556 s each on 16 vCPUs (AMD EPYC, Intel Xeon).", "r²SCAN+rVV10 single point of a slab in our DFT code, 3 runs (100 to 250 atoms): 43 to 643 s each on 16 vCPUs (AMD EPYC, Intel Xeon)."]}